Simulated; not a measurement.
{"formula": "RaMoO4", "space_group": "I4_1/a", "property": "Bader charges", "method": {"name": "r²SCAN, with Bader's analysis of the density", "program": "our DFT code", "known_error": "In our tests on over 100 crystals, our DFT code's and VASP's mean charges of an element differed by 0.01 e in the median, and by about 0.3 e at most, in perchlorates, where our DFT code's match a calculation with all the electrons."}, "notes": ["A Bader charge is not an oxidation state: in a salt it's usually smaller, and in an alloy it also counts how the atoms share the space.", "Our own script averages the atoms' charges, and gives any maximum of the density on a bond between two like atoms of a non-metal or metalloid to those atoms.", "The values leave out spin–orbit coupling.", "The remaining notes are on the crystal's structure and ground state.", "Nearly all the compounds of Ra from which the hull is built are copies of like elements' compounds, so a missing competing phase is likelier than usual.", "In a wide-gap oxide of Ti, V, Nb, Ta, Mo or W, the gap in r²SCAN is typically 0 to 15% below the measured edge of absorption, by our tests."], "structure": {"origin_choice": 2, "cell": {"a": 5.707, "c": 13.19}, "sites": [["Ra", "4a", 0, 0.25, 0.125], ["Mo", "4b", 0, 0.25, 0.625], ["O", "16f", 0.1101, 0.0177, 0.7003]], "relaxed_in": "r²SCAN", "starting_structure": "a guess, made by putting other elements into another crystal's structure, with its cell estimated from like compounds, by learned potentials and a fit to DFT's volumes"}, "values": {"mean_charges_e": {"Ra": 1.73, "Mo": 2.71, "O": -1.11}, "mean_basin_volumes_Å3": {"Ra": 27.8, "Mo": 10.8, "O": 17.2}}, "ground_state": {"method": "r²SCAN", "program": "our DFT code", "energy_above_hull_meV_per_atom": 0, "magnetic_order": "none"}, "run_times": {"this_property": ["Our DFT code, r²SCAN single point with Bader charges (12 atoms, 200 k-points): 27 s on 4 vCPUs (Intel Xeon)."]}}